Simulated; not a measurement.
{"material": "P4₂/mnm SnO₂(101) on Pna2₁ BeSiN₂(100)", "family": "junctions of semiconductors and insulators", "design": {"substrate": "BeSiN2", "film": "SnO2", "fit": 1}, "method": "One abrupt interface between two stoichiometric slabs in vacuum, at 0 K, with the film strained to the substrate. Indices are on the axes of each space group's standard setting. Each crystal was relaxed beforehand in r²SCAN+rVV10 in VASP. The learned potential PET-MAD ranked its faces and endings, and with D3 chose the arrangement, and but for magnetic metals and some other magnets set the film's thinning and inner displacements and each slab's far face, which DFT holds as they are. r²SCAN+rVV10 in our DFT code (PAW, 480 eV, dipole correction) relaxed up to 6 Å on each side of the interface, and the same atoms of each slab alone, for up to three pairs of endings. The values are those of the pair with the highest work of separation less the cost of its two cuts, which is the potential's less what the bare slabs gain in DFT. Band edges are those of the unstrained bulk crystals in HSE06, plus any spin–orbit shift from r²SCAN in VASP, lined up by the atoms' potentials in each slab's middle, and followed to the interface along any field there.", "check_against_measurements": {"summary": "The valence offsets were compared with published measurements on 103 pairs, whatever face was measured, and the conduction offsets on 40, many of them derived from measured gaps. They were 0.91 and 0.93 eV off (root mean square). Half of the valence offsets were within 0.38 eV, but 19 missed by over 1 eV, and the worst by 3.9 eV. Sorted afterwards, those with a face that is said to be made neutral by a partly filled plane, or with a warning of a field, did no better than predicting no change, and those with a gap of over 6 eV were about 1.2 eV off. The work and the dipole are unchecked. About a fifth of the library was added after this comparison: most of its magnets, ordered alloys and semimetals, every crystal of over 24 atoms, and those with Pr, Nd or a noble gas.", "properties": {"valence offset": {"bar": "missed, with a mean error in a change of 0.92 eV, against a bar of 0.35 and 1.76 for predicting no change", "least_change_taken_as_resolved": "0.95 eV"}, "conduction offset": {"bar": "missed, with a mean error in a change of 0.70 eV, against a bar of 0.35 and 1.42 for predicting no change", "least_change_taken_as_resolved": "0.95 eV"}}}, "warnings": ["Nothing tests how far the two crystals would react in time, or whether this interface could be grown. Other faces, endings or oxygen contents can give very different values."], "caution": "Some of these results are doubtful; see the notes after them.", "substrate": {"formula": "BeSiN2", "space_group": "Pna2_1", "lattice_lengths_A": [4.969, 5.739, 4.672], "face": "(100)", "cells_in_the_ending": 1, "outer_planes_before_relaxing": "BeSiN₂, BeSiN₂ at 0.8 Å, BeSiN₂ at 2.5 Å", "on_the_relaxed_bare_face": "each element's outermost atom lies at a depth of 0.0 Å for N, 0.2 Å for Be and 0.2 Å for Si", "hse06_gap_eV": 6.5, "r2scan_rvv10_gap_without_spin_orbit_coupling_eV": 5.76, "spin_orbit_coupling_included": false, "bare_ionisation_energy_eV": 7.56, "bare_electron_affinity_eV": 1.06}, "film": {"formula": "SnO2", "space_group": "P4_2/mnm", "lattice_lengths_A": [4.752, 4.752, 3.205], "face": "(101)", "cells_in_the_ending": 1, "outer_planes_before_relaxing": "O₂, Sn₂ at 0.8 Å, O₂ at 1.6 Å, O₂ at 2.7 Å", "on_the_relaxed_bare_face": "each element's outermost atom lies at a depth of 0.0 Å for O and 0.9 Å for Sn", "note": "The lattice lengths are the unstrained crystal's, and the bare levels the strained film's.", "hse06_gap_eV": 2.85, "r2scan_rvv10_gap_without_spin_orbit_coupling_eV": 1.75, "spin_orbit_coupling_included": true, "bare_ionisation_energy_eV": 8.75, "bare_electron_affinity_eV": 5.9}, "fit": "1 cell of SnO₂(101) on 1 of BeSiN₂(100), with [010] along [001], in 26.8 Å² and 98 atoms; the film is strained by +0.1% and −1.7% in the plane and +0.7% along its normal", "values": {"valence_offset_eV": -0.64, "conduction_offset_eV": -4.29, "work_of_separation_J_per_m2": 3.31, "shortest_distance_across_A": 1.6, "interface_dipole_eV": 0.55, "alignment": "staggered (type II), with the lower conduction edge in SnO₂ and the higher valence edge in BeSiN₂"}, "standard_errors": {}, "definitions": {"valence_offset_eV": "The film's valence edge less the substrate's.", "conduction_offset_eV": "The film's conduction edge less the substrate's.", "work_of_separation_J_per_m2": "The energy to part the interface into two relaxed slabs, with the film still strained.", "shortest_distance_across_A": "The shortest distance between an atom of the substrate and one of the film.", "interface_dipole_eV": "How far joining raises the film's levels against the substrate's, from where a common vacuum level puts them."}, "search": ["the learned potential PET-MAD, with D3's dispersion, relaxed 32 placings, and has a work of separation of 3.35 J/m² for this one", "BeSiN₂ ends, before relaxing and in one cell of its face, in BeSiN₂, BeSiN₂ at 0.8 Å, BeSiN₂ at 2.5 Å", "SnO₂ ends, before relaxing and in one cell of its face, in O₂, Sn₂ at 0.8 Å, O₂ at 1.6 Å, O₂ at 2.7 Å"], "other_endings": [], "bonding": "shortest distance across 1.60 Å (O–Be, the film's atom first); contacts within 1.17 times their covalent radii and 0.7 Å of both atoms' shortest: O–Be 3.7 per nm² at 1.60 Å, O–Si 3.7 per nm² at 1.68 Å, Sn–N 3.7 per nm² at 2.28 Å", "structure": {"cell_A": [[4.672, 0.0, 0.0], [0.0, 5.739, 0.0], [0.0, 0.0, 48.0]], "symbols": "N Si Be N N Be Si N Si N Be N N Be Si N Si N Be N N Be Si N N Si Be N N Be Si N Si N Be N N Be Si N Si N Be N N Be Si N Si N Be N N Be Si N O O Sn Sn O O O O Sn Sn O O O O Sn Sn O O O O Sn Sn O O O O Sn Sn O O O O Sn Sn O O O O Sn Sn O O", "substrate_atoms": 56, "positions_from_the_learned_potential_A": [[0.63, 5.06, 6.61], [2.22, 2.17, 6.84], [2.17, 5.04, 6.83], [0.6, 2.18, 6.63], [2.96, 3.61, 7.27], [0.02, 0.68, 7.25], [0.05, 3.68, 7.31], [2.93, 0.73, 7.4], [2.33, 0.71, 9.09], [0.56, 3.6, 9.04], [2.3, 3.6, 9.15], [0.61, 0.72, 9.12], [2.94, 5.03, 9.86], [0.01, 2.16, 9.86], [0.02, 5.02, 9.88], [2.91, 2.14, 9.88], [2.34, 2.15, 11.53], [0.56, 5.0, 11.53], [2.34, 5.02, 11.54], [0.59, 2.17, 11.56], [2.93, 3.57, 12.34], [0.0, 0.72, 12.36], [0.0, 3.59, 12.37], [2.9, 0.74, 12.37], [0.56, 3.6, 14.01], [2.34, 0.72, 14.01], [2.34, 3.59, 14.03], [0.59, 0.7, 14.04], [2.93, 5.04, 14.83], [0.0, 2.15, 14.85], [0.0, 5.02, 14.86], [2.9, 2.13, 14.86], [2.34, 2.15, 16.5], [0.56, 5.0, 16.5], [2.34, 5.02, 16.51], [0.59, 2.17, 16.53], [2.93, 3.57, 17.31], [0.0, 0.72, 17.33], [0.0, 3.59, 17.34], [2.9, 0.74, 17.34], [2.34, 0.72, 18.99], [0.57, 3.62, 18.97], [2.34, 3.57, 19.02], [0.59, 0.72, 18.97], [2.93, 5.03, 19.78], [0.0, 2.17, 19.8], [4.67, 5.05, 19.77], [2.9, 2.11, 19.87], [2.34, 2.07, 21.56], [0.56, 5.09, 21.39], [2.34, 5.02, 21.47], [0.61, 2.21, 21.44], [3.04, 3.46, 22.35], [4.52, 0.78, 22.27], [0.06, 3.67, 22.16], [2.79, 0.6, 22.37], [3.13, 3.72, 41.39], [2.52, 0.85, 41.39], [1.84, 4.97, 40.5], [3.81, 2.1, 40.5], [0.22, 0.39, 39.78], [0.75, 3.26, 39.78], [3.07, 1.89, 38.62], [2.58, 4.76, 38.62], [1.62, 3.11, 37.87], [4.02, 0.24, 37.87], [0.25, 4.35, 37.03], [0.72, 1.48, 37.03], [3.04, 0.1, 36.03], [2.6, 2.97, 36.03], [1.65, 1.34, 35.19], [3.99, 4.21, 35.19], [0.27, 2.58, 34.35], [0.71, 5.45, 34.35], [3.04, 4.04, 33.36], [2.6, 1.17, 33.36], [1.65, 5.28, 32.52], [3.99, 2.41, 32.52], [0.27, 0.79, 31.68], [0.71, 3.66, 31.68], [3.04, 2.25, 30.68], [2.6, 5.12, 30.68], [1.65, 3.49, 29.84], [3.99, 0.62, 29.84], [0.27, 4.73, 29.0], [0.71, 1.86, 29.0], [3.08, 0.5, 27.98], [2.57, 3.36, 27.97], [1.62, 1.67, 27.19], [4.01, 4.6, 27.17], [0.21, 2.92, 26.38], [0.78, 0.02, 26.29], [3.07, 4.47, 25.28], [2.51, 1.61, 25.33], [1.79, 5.71, 24.34], [3.95, 2.73, 24.6], [0.2, 1.09, 23.8], [0.67, 3.95, 23.69]], "relaxed_positions_A": [[0.63, 5.06, 6.61], [2.22, 2.17, 6.84], [2.17, 5.04, 6.83], [0.6, 2.18, 6.63], [2.96, 3.61, 7.27], [0.02, 0.68, 7.25], [0.05, 3.68, 7.31], [2.93, 0.73, 7.4], [2.33, 0.71, 9.09], [0.56, 3.6, 9.04], [2.3, 3.6, 9.15], [0.61, 0.72, 9.12], [2.94, 5.03, 9.86], [0.01, 2.16, 9.86], [0.02, 5.02, 9.88], [2.91, 2.14, 9.88], [2.34, 2.15, 11.53], [0.56, 5.0, 11.53], [2.34, 5.02, 11.54], [0.59, 2.17, 11.56], [2.93, 3.57, 12.34], [0.0, 0.72, 12.36], [0.0, 3.59, 12.37], [2.9, 0.74, 12.37], [0.56, 3.6, 14.01], [2.34, 0.72, 14.01], [2.34, 3.59, 14.03], [0.59, 0.7, 14.04], [2.93, 5.04, 14.83], [0.0, 2.15, 14.85], [0.0, 5.02, 14.86], [2.9, 2.13, 14.86], [2.34, 2.15, 16.5], [0.56, 5.0, 16.5], [2.34, 5.02, 16.51], [0.59, 2.17, 16.53], [2.93, 3.57, 17.31], [0.0, 0.72, 17.33], [0.0, 3.59, 17.34], [2.9, 0.74, 17.34], [2.34, 0.72, 18.99], [0.57, 3.61, 18.98], [2.34, 3.57, 19.01], [0.59, 0.72, 18.98], [2.92, 5.02, 19.8], [-0.0, 2.16, 19.81], [4.67, 5.05, 19.78], [2.9, 2.11, 19.88], [2.33, 2.07, 21.57], [0.57, 5.09, 21.4], [2.34, 5.02, 21.47], [0.6, 2.21, 21.46], [3.04, 3.46, 22.37], [4.52, 0.78, 22.29], [0.06, 3.67, 22.17], [2.79, 0.6, 22.39], [3.12, 3.7, 41.41], [2.51, 0.84, 41.41], [1.83, 4.95, 40.52], [3.8, 2.08, 40.52], [0.21, 0.37, 39.8], [0.74, 3.24, 39.8], [3.06, 1.87, 38.64], [2.57, 4.74, 38.64], [1.62, 3.09, 37.89], [4.01, 0.22, 37.89], [0.24, 4.33, 37.04], [0.71, 1.46, 37.04], [3.04, 0.08, 36.05], [2.59, 2.95, 36.05], [1.65, 1.32, 35.21], [3.98, 4.19, 35.21], [0.26, 2.56, 34.37], [0.7, 5.43, 34.37], [3.04, 4.02, 33.37], [2.59, 1.15, 33.37], [1.65, 5.26, 32.53], [3.98, 2.4, 32.53], [0.26, 0.77, 31.69], [0.7, 3.64, 31.69], [3.04, 2.23, 30.7], [2.59, 5.1, 30.7], [1.65, 3.47, 29.86], [3.98, 0.6, 29.86], [0.26, 4.71, 29.02], [0.7, 1.85, 29.02], [3.07, 0.48, 28.01], [2.57, 3.34, 28.0], [1.61, 1.66, 27.2], [4.0, 4.59, 27.17], [0.2, 2.9, 26.4], [0.77, 0.01, 26.31], [3.05, 4.45, 25.31], [2.52, 1.6, 25.36], [1.8, 5.71, 24.34], [3.94, 2.72, 24.61], [0.2, 1.07, 23.83], [0.66, 3.95, 23.72]], "largest_force_eV_per_A": 0.068}, "notes_on_the_results": {"warnings": ["Alone, the slab of BeSiN₂ has states deep in its gap, as a face that isn't fully reconstructed does. Its bare levels, the dipole and the work may therefore be far from a real surface's, and so may the line-up where the crystals hardly bond."]}, "run_times": ["structure search with the learned potential PET-MAD and D3 (98 atoms): 154 s on 16 vCPUs (Intel Xeon).", "r²SCAN+rVV10 potentials and edges of a bulk crystal in our DFT code, 2 runs (6 to 16 atoms): 6 s each on 16 vCPUs (AMD EPYC, Intel Xeon).", "HSE06 band edges of a bulk crystal in our DFT code, 2 runs (6 to 16 atoms): 5 to 7 s each on 16 vCPUs (AMD EPYC).", "r²SCAN+rVV10 relaxation of a slab in our DFT code, 3 runs (42 to 98 atoms): 28 to 352 s each on 16 vCPUs (AMD EPYC, Intel Xeon).", "r²SCAN+rVV10 single point of a slab in our DFT code, 3 runs (42 to 98 atoms): 11 to 69 s each on 16 vCPUs (AMD EPYC, Intel Xeon)."]}